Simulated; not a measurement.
{"material": "Pnma LaInO₃(110) on P-3m1 MgAl₂C₂(0001)", "family": "junctions of semiconductors and insulators", "design": {"substrate": "MgAl2C2", "film": "LaInO3", "fit": 1}, "method": "One abrupt interface between two stoichiometric slabs in vacuum, at 0 K, with the film strained to the substrate. Indices are on the axes of each space group's standard setting. Each crystal was relaxed beforehand in r²SCAN+rVV10 in VASP. The learned potential PET-MAD ranked its faces and endings, and with D3 chose the arrangement, and but for magnetic metals and some other magnets set the film's thinning and inner displacements and each slab's far face, which DFT holds as they are. r²SCAN+rVV10 in our DFT code (PAW, 480 eV, dipole correction) relaxed up to 6 Å on each side of the interface, and the same atoms of each slab alone, for up to three pairs of endings. The values are those of the pair with the highest work of separation less the cost of its two cuts, which is the potential's less what the bare slabs gain in DFT. Band edges are those of the unstrained bulk crystals in HSE06, plus any spin–orbit shift from r²SCAN in VASP, lined up by the atoms' potentials in each slab's middle, and followed to the interface along any field there.", "check_against_measurements": {"summary": "The valence offsets were compared with published measurements on 103 pairs, whatever face was measured, and the conduction offsets on 40, many of them derived from measured gaps. They were 0.91 and 0.93 eV off (root mean square). Half of the valence offsets were within 0.38 eV, but 19 missed by over 1 eV, and the worst by 3.9 eV. Sorted afterwards, those with a face that is said to be made neutral by a partly filled plane, or with a warning of a field, did no better than predicting no change, and those with a gap of over 6 eV were about 1.2 eV off. The work and the dipole are unchecked. About a fifth of the library was added after this comparison: most of its magnets, ordered alloys and semimetals, every crystal of over 24 atoms, and those with Pr, Nd or a noble gas.", "properties": {"valence offset": {"bar": "missed, with a mean error in a change of 0.92 eV, against a bar of 0.35 and 1.76 for predicting no change", "least_change_taken_as_resolved": "0.95 eV"}, "conduction offset": {"bar": "missed, with a mean error in a change of 0.70 eV, against a bar of 0.35 and 1.42 for predicting no change", "least_change_taken_as_resolved": "0.95 eV"}}}, "warnings": ["Nothing tests how far the two crystals would react in time, or whether this interface could be grown. Other faces, endings or oxygen contents can give very different values."], "caution": "Some of these results are doubtful; see the notes after them.", "substrate": {"formula": "MgAl2C2", "space_group": "P-3m1", "lattice_lengths_A": [3.366, 3.366, 5.76], "face": "(0001)", "cells_in_the_ending": 1, "outer_planes_before_relaxing": "Al, C at 0.5 Å, Mg at 2.0 Å", "on_the_relaxed_bare_face": "each element's outermost atom lies at a depth of 0.0 Å for Al, 0.4 Å for C and 2.0 Å for Mg", "hse06_gap_eV": 2.53, "r2scan_rvv10_gap_without_spin_orbit_coupling_eV": 2.13, "spin_orbit_coupling_included": false, "bare_ionisation_energy_eV": 4.27, "bare_electron_affinity_eV": 1.74}, "film": {"formula": "LaInO3", "space_group": "Pnma", "lattice_lengths_A": [5.941, 8.227, 5.723], "face": "(110)", "cells_in_the_ending": 1, "outer_planes_before_relaxing": "O₂, LaO at 0.6 Å, In₂ at 1.4 Å, LaO at 2.2 Å (the cut goes through a plane of LaO₃, and leaves it partly filled, with O₂)", "on_the_relaxed_bare_face": "each element's outermost atom lies at a depth of 0.0 Å for O, 0.4 Å for La and 1.3 Å for In", "note": "The lattice lengths are the unstrained crystal's, and the bare levels the strained film's.", "hse06_gap_eV": 4.35, "r2scan_rvv10_gap_without_spin_orbit_coupling_eV": 3.51, "spin_orbit_coupling_included": true, "bare_ionisation_energy_eV": 6.92, "bare_electron_affinity_eV": 2.57}, "fit": "1 cell of LaInO₃(110) on 6 of MgAl₂C₂(0001), with [001] along [1-100], in 58.9 Å² and 200 atoms; the film is strained by +1.9% and −0.5% in the plane and −0.6% along its normal", "values": {"valence_offset_eV": -2.64, "conduction_offset_eV": -0.82, "work_of_separation_J_per_m2": 1.57, "shortest_distance_across_A": 1.81, "interface_dipole_eV": 0.01, "alignment": "staggered (type II), with the lower conduction edge in LaInO₃ and the higher valence edge in MgAl₂C₂"}, "standard_errors": {"work_of_separation_J_per_m2": 0.02, "valence_offset_eV": 0.01, "conduction_offset_eV": 0.01, "interface_dipole_eV": 0.46}, "definitions": {"valence_offset_eV": "The film's valence edge less the substrate's.", "conduction_offset_eV": "The film's conduction edge less the substrate's.", "work_of_separation_J_per_m2": "The energy to part the interface into two relaxed slabs, with the film still strained.", "shortest_distance_across_A": "The shortest distance between an atom of the substrate and one of the film.", "interface_dipole_eV": "How far joining raises the film's levels against the substrate's, from where a common vacuum level puts them.", "standard_errors": "Rough allowances for tied endings, a field in a slab, charge in r²SCAN's bands or a semimetal's gap on the k-mesh. They aren't statistical, and leave out the method's own error."}, "search": ["the learned potential PET-MAD, with D3's dispersion, relaxed 32 placings of 2 pairs of endings, and has a work of separation of 1.57 J/m² for this one", "MgAl₂C₂ ends, before relaxing and in one cell of its face, in Al, C at 0.5 Å, Mg at 2.0 Å", "LaInO₃ ends, before relaxing and in one cell of its face, in O₂, LaO at 0.6 Å, In₂ at 1.4 Å, LaO at 2.2 Å (the cut goes through a plane of LaO₃, and leaves it partly filled, with O₂)"], "other_endings": ["in the same DFT with LaInO₃ ending in La, O₂ at 0.4 Å, O at 0.8 Å, In₂ at 1.5 Å (the cut goes through a plane of LaO₄, and leaves it partly filled, with O₂), which ranks 0.01 J/m² behind: valence offset −2.63 eV, conduction offset −0.80 eV, dipole −0.90 eV and work of separation 1.53 J/m², with a bare ionisation energy of 5.99 eV for LaInO₃ and O–Al nearest across (its joined cell's furthest atom, of C, moved 0.92 Å)", "another pair of endings ties with the first, in this ranking or in the potential's alone, so its values could have come first"], "bonding": "shortest distance across 1.81 Å (O–Al, the film's atom first); contacts within 1.17 times their covalent radii and 0.7 Å of both atoms' shortest: O–Al 5.1 per nm² at 1.81–1.86 Å, In–C 1.7 per nm² at 2.31 Å, La–C 1.7 per nm² at 2.64 Å", "structure": {"cell_A": [[0.0, 5.83, 0.0], [-10.099, 0.0, 0.0], [0.0, 0.0, 56.0]], "symbols": "Al C Mg C Al Al C Mg C Al Al C Mg C Al Al C Mg C Al Al C Mg C Al Al C Mg C Al Al C Mg C Al Al C Mg C Al Al C Mg C Al Al C Mg C Al Al C Mg C Al Al C Mg C Al Al C Mg C Al Al C Mg C Al Al C Mg C Al Al C Mg C Al Al C Mg C Al Al C Mg C Al Al C Mg C Al Al C Mg C Al Al C Mg C Al Al C Mg C Al Al C Mg C Al Al C Mg C Al O O La O In In O La O O O O La O In In O La O O O O La O In In O La O O O O La O In In O La O O O O La O In In O La O O O O La O In In O La O O O O La O In In O La O O O O La O In In O La O O", "substrate_atoms": 120, "positions_from_the_learned_potential_A": [[-5.05, 0.98, 6.89], [-6.73, 1.95, 7.32], [-6.73, 0.0, 8.9], [-5.05, 0.97, 10.46], [-6.73, 1.94, 10.92], [-5.05, 0.97, 12.65], [-6.73, 1.94, 13.12], [-6.73, 5.83, 14.67], [-5.05, 0.97, 16.23], [-6.73, 1.94, 16.69], [-5.05, 0.97, 18.41], [-6.73, 1.94, 18.88], [-6.73, 5.83, 20.43], [-5.05, 0.97, 21.99], [-6.73, 1.94, 22.45], [-5.04, 0.95, 24.15], [-6.72, 1.94, 24.63], [-6.77, 0.19, 26.15], [-5.06, 0.92, 27.74], [-6.71, 1.89, 28.28], [-6.73, 3.89, 6.89], [-8.42, 4.86, 7.32], [-8.41, 2.92, 8.9], [-6.73, 3.89, 10.46], [-8.42, 4.86, 10.92], [-6.73, 3.89, 12.65], [-8.42, 4.86, 13.12], [-8.42, 2.92, 14.67], [-6.73, 3.89, 16.23], [-8.42, 4.86, 16.69], [-6.73, 3.89, 18.41], [-8.42, 4.86, 18.88], [-8.42, 2.92, 20.43], [-6.73, 3.89, 21.99], [-8.42, 4.86, 22.45], [-6.74, 3.88, 24.22], [-8.42, 4.86, 24.67], [-8.63, 2.88, 26.28], [-6.68, 3.84, 28.61], [-8.31, 5.07, 28.53], [-1.68, 0.98, 6.89], [-3.37, 1.95, 7.32], [-3.37, 0.0, 8.9], [-1.68, 0.97, 10.46], [-3.37, 1.94, 10.92], [-1.68, 0.97, 12.65], [-3.37, 1.94, 13.12], [-3.37, 5.83, 14.67], [-1.68, 0.97, 16.23], [-3.37, 1.94, 16.69], [-1.68, 0.97, 18.41], [-3.37, 1.94, 18.88], [-3.37, 5.83, 20.43], [-1.68, 0.97, 21.99], [-3.37, 1.94, 22.45], [-1.67, 0.98, 24.22], [-3.37, 1.93, 24.59], [-3.35, 5.78, 26.18], [-1.72, 0.96, 27.68], [-3.39, 1.92, 28.16], [-3.37, 3.89, 6.89], [-5.05, 4.86, 7.32], [-5.05, 2.92, 8.9], [-3.37, 3.89, 10.46], [-5.05, 4.86, 10.92], [-3.37, 3.89, 12.65], [-5.05, 4.86, 13.12], [-5.05, 2.92, 14.67], [-3.37, 3.89, 16.23], [-5.05, 4.86, 16.69], [-3.37, 3.89, 18.41], [-5.05, 4.86, 18.88], [-5.05, 2.92, 20.43], [-3.37, 3.89, 21.99], [-5.05, 4.86, 22.45], [-3.35, 3.88, 24.17], [-5.05, 4.84, 24.63], [-4.9, 2.84, 26.11], [-3.42, 3.83, 27.61], [-5.0, 4.82, 28.22], [-8.42, 0.98, 6.89], [-0.0, 1.95, 7.32], [-10.1, 0.0, 8.9], [-8.41, 0.97, 10.46], [-0.0, 1.94, 10.92], [-8.42, 0.97, 12.65], [0.0, 1.94, 13.12], [0.0, 0.0, 14.67], [-8.42, 0.97, 16.23], [0.0, 1.94, 16.69], [-8.42, 0.97, 18.41], [0.0, 1.94, 18.88], [0.0, 0.0, 20.43], [-8.42, 0.97, 21.99], [0.0, 1.94, 22.45], [-8.44, 0.98, 24.2], [-0.0, 1.97, 24.63], [-10.06, 5.75, 26.33], [-8.36, 1.01, 27.62], [-10.09, 1.82, 28.36], [-0.0, 3.89, 6.89], [-1.68, 4.86, 7.32], [-1.68, 2.92, 8.9], [-10.1, 3.89, 10.46], [-1.68, 4.86, 10.92], [-10.1, 3.89, 12.65], [-1.68, 4.86, 13.12], [-1.68, 2.92, 14.67], [-10.1, 3.89, 16.23], [-1.68, 4.86, 16.69], [-10.1, 3.89, 18.41], [-1.68, 4.86, 18.88], [-1.68, 2.92, 20.43], [-10.1, 3.89, 21.99], [-1.68, 4.86, 22.45], [-0.01, 3.9, 24.18], [-1.68, 4.86, 24.63], [-1.66, 2.92, 26.28], [-10.09, 3.91, 27.96], [-1.87, 4.89, 28.34], [-1.05, 4.62, 49.11], [-9.36, 1.83, 48.6], [-1.35, 0.93, 48.69], [-3.5, 2.24, 48.49], [-4.68, 0.9, 47.6], [-9.86, 3.75, 47.84], [-6.11, 5.36, 47.29], [-8.06, 1.02, 46.82], [-2.88, 0.09, 46.82], [-1.14, 2.68, 46.55], [-10.07, 5.61, 46.54], [-8.29, 3.38, 46.43], [-3.25, 3.64, 46.52], [-5.45, 2.23, 46.13], [-6.48, 4.03, 45.51], [-1.47, 0.91, 45.39], [-7.57, 5.72, 44.74], [-9.69, 4.0, 44.49], [-4.66, 4.63, 44.55], [-2.94, 2.13, 44.31], [-1.71, 5.07, 44.1], [-10.05, 1.66, 44.03], [-5.08, 1.12, 43.97], [-7.15, 2.8, 43.75], [-8.25, 1.01, 43.06], [-3.2, 3.93, 43.06], [-9.34, 5.08, 42.39], [-1.36, 0.93, 42.1], [-6.45, 0.36, 42.08], [-4.64, 2.77, 41.91], [-3.5, 5.7, 41.82], [-1.71, 3.26, 41.64], [-6.77, 3.86, 41.62], [-8.91, 2.17, 41.33], [-9.98, 3.93, 40.66], [-4.94, 1.01, 40.66], [-0.97, 5.69, 40.0], [-3.1, 4.0, 39.71], [-8.16, 4.6, 39.69], [-6.37, 2.17, 39.51], [-5.23, 5.09, 39.42], [-3.42, 1.67, 39.25], [-8.51, 1.11, 39.22], [-0.53, 2.78, 38.93], [-1.62, 1.01, 38.27], [-6.66, 3.93, 38.27], [-2.7, 5.08, 37.61], [-4.82, 0.93, 37.32], [-9.91, 0.36, 37.29], [-8.1, 2.77, 37.12], [-6.96, 5.7, 37.03], [-5.17, 3.26, 36.85], [-0.13, 3.86, 36.83], [-2.27, 2.17, 36.54], [-3.35, 3.93, 35.88], [-8.4, 1.01, 35.88], [-4.46, 5.66, 35.1], [-6.52, 4.01, 34.86], [-1.55, 4.58, 34.9], [-9.87, 2.14, 34.77], [-8.64, 5.05, 34.67], [-6.92, 1.67, 34.39], [-1.9, 1.09, 34.45], [-3.99, 2.78, 34.19], [-5.12, 1.09, 33.37], [-10.08, 3.9, 33.63], [-6.15, 5.19, 32.59], [-8.33, 0.88, 32.4], [-3.27, 0.44, 32.48], [-1.51, 2.76, 32.38], [-0.38, 5.68, 32.46], [-8.48, 3.22, 32.22], [-3.61, 3.94, 32.18], [-5.46, 2.49, 31.75], [-6.77, 3.9, 30.92], [-1.75, 0.95, 31.1], [-8.28, 5.38, 30.35], [-0.07, 3.92, 30.61], [-2.19, 4.9, 30.16], [-0.02, 1.61, 30.15]], "relaxed_positions_A": [[-5.05, 0.98, 6.89], [-6.73, 1.95, 7.32], [-6.73, 0.0, 8.9], [-5.05, 0.97, 10.46], [-6.73, 1.94, 10.92], [-5.05, 0.97, 12.65], [-6.73, 1.94, 13.12], [-6.73, 5.83, 14.67], [-5.05, 0.97, 16.23], [-6.73, 1.94, 16.69], [-5.05, 0.97, 18.41], [-6.73, 1.94, 18.88], [-6.73, 5.83, 20.43], [-5.05, 0.97, 21.99], [-6.73, 1.94, 22.45], [-5.04, 0.95, 24.15], [-6.72, 1.94, 24.63], [-6.77, 0.19, 26.15], [-5.07, 0.92, 27.72], [-6.71, 1.88, 28.29], [-6.73, 3.89, 6.89], [-8.42, 4.86, 7.32], [-8.41, 2.92, 8.9], [-6.73, 3.89, 10.46], [-8.42, 4.86, 10.92], [-6.73, 3.89, 12.65], [-8.42, 4.86, 13.12], [-8.42, 2.92, 14.67], [-6.73, 3.89, 16.23], [-8.42, 4.86, 16.69], [-6.73, 3.89, 18.41], [-8.42, 4.86, 18.88], [-8.42, 2.92, 20.43], [-6.73, 3.89, 21.99], [-8.42, 4.86, 22.45], [-6.74, 3.88, 24.22], [-8.42, 4.86, 24.67], [-8.62, 2.88, 26.28], [-6.67, 3.84, 28.61], [-8.3, 5.07, 28.54], [-1.68, 0.98, 6.89], [-3.37, 1.95, 7.32], [-3.37, 0.0, 8.9], [-1.68, 0.97, 10.46], [-3.37, 1.94, 10.92], [-1.68, 0.97, 12.65], [-3.37, 1.94, 13.12], [-3.37, 5.83, 14.67], [-1.68, 0.97, 16.23], [-3.37, 1.94, 16.69], [-1.68, 0.97, 18.41], [-3.37, 1.94, 18.88], [-3.37, 5.83, 20.43], [-1.68, 0.97, 21.99], [-3.37, 1.94, 22.45], [-1.67, 0.97, 24.21], [-3.37, 1.93, 24.61], [-3.37, 5.79, 26.18], [-1.73, 0.97, 27.73], [-3.4, 1.92, 28.16], [-3.37, 3.89, 6.89], [-5.05, 4.86, 7.32], [-5.05, 2.92, 8.9], [-3.37, 3.89, 10.46], [-5.05, 4.86, 10.92], [-3.37, 3.89, 12.65], [-5.05, 4.86, 13.12], [-5.05, 2.92, 14.67], [-3.37, 3.89, 16.23], [-5.05, 4.86, 16.69], [-3.37, 3.89, 18.41], [-5.05, 4.86, 18.88], [-5.05, 2.92, 20.43], [-3.37, 3.89, 21.99], [-5.05, 4.86, 22.45], [-3.35, 3.88, 24.17], [-5.05, 4.85, 24.64], [-4.91, 2.85, 26.11], [-3.43, 3.83, 27.61], [-5.0, 4.83, 28.24], [-8.42, 0.98, 6.89], [-0.0, 1.95, 7.32], [-10.1, 0.0, 8.9], [-8.41, 0.97, 10.46], [-0.0, 1.94, 10.92], [-8.42, 0.97, 12.65], [0.0, 1.94, 13.12], [0.0, 0.0, 14.67], [-8.42, 0.97, 16.23], [0.0, 1.94, 16.69], [-8.42, 0.97, 18.41], [0.0, 1.94, 18.88], [0.0, 0.0, 20.43], [-8.42, 0.97, 21.99], [0.0, 1.94, 22.45], [-8.44, 0.98, 24.2], [-0.0, 1.97, 24.65], [-10.04, 5.74, 26.34], [-8.36, 1.02, 27.62], [-10.08, 1.82, 28.37], [-0.0, 3.89, 6.89], [-1.68, 4.86, 7.32], [-1.68, 2.92, 8.9], [-10.1, 3.89, 10.46], [-1.68, 4.86, 10.92], [-10.1, 3.89, 12.65], [-1.68, 4.86, 13.12], [-1.68, 2.92, 14.67], [-10.1, 3.89, 16.23], [-1.68, 4.86, 16.69], [-10.1, 3.89, 18.41], [-1.68, 4.86, 18.88], [-1.68, 2.92, 20.43], [-10.1, 3.89, 21.99], [-1.68, 4.86, 22.45], [-0.01, 3.9, 24.18], [-1.68, 4.86, 24.64], [-1.66, 2.92, 26.28], [-10.08, 3.92, 27.97], [-1.87, 4.87, 28.34], [-1.05, 4.61, 49.1], [-9.36, 1.82, 48.6], [-1.36, 0.92, 48.68], [-3.5, 2.23, 48.48], [-4.69, 0.89, 47.59], [-9.86, 3.73, 47.83], [-6.12, 5.35, 47.28], [-8.06, 1.01, 46.81], [-2.89, 0.08, 46.82], [-1.15, 2.67, 46.55], [-10.08, 5.6, 46.53], [-8.3, 3.37, 46.43], [-3.26, 3.63, 46.51], [-5.46, 2.22, 46.12], [-6.48, 4.02, 45.51], [-1.47, 0.9, 45.38], [-7.57, 5.71, 44.73], [-9.7, 3.99, 44.48], [-4.66, 4.62, 44.54], [-2.95, 2.12, 44.3], [-1.72, 5.05, 44.1], [-10.06, 1.65, 44.03], [-5.09, 1.11, 43.96], [-7.16, 2.79, 43.74], [-8.26, 1.0, 43.05], [-3.21, 3.92, 43.05], [-9.35, 5.07, 42.39], [-1.37, 0.91, 42.1], [-6.46, 0.34, 42.07], [-4.65, 2.76, 41.9], [-3.5, 5.68, 41.81], [-1.72, 3.25, 41.63], [-6.78, 3.84, 41.61], [-8.91, 2.16, 41.32], [-9.99, 3.92, 40.66], [-4.94, 1.0, 40.66], [-0.98, 5.68, 39.99], [-3.11, 3.99, 39.7], [-8.17, 4.59, 39.68], [-6.38, 2.15, 39.5], [-5.23, 5.07, 39.41], [-3.43, 1.66, 39.24], [-8.52, 1.09, 39.21], [-0.54, 2.77, 38.92], [-1.62, 1.0, 38.26], [-6.67, 3.92, 38.26], [-2.71, 5.07, 37.6], [-4.83, 0.91, 37.31], [-9.92, 0.34, 37.28], [-8.11, 2.76, 37.11], [-6.97, 5.68, 37.03], [-5.18, 3.25, 36.85], [-0.14, 3.84, 36.82], [-2.28, 2.16, 36.53], [-3.35, 3.92, 35.87], [-8.4, 1.0, 35.87], [-4.45, 5.67, 35.11], [-6.54, 3.99, 34.82], [-1.55, 4.57, 34.91], [-9.87, 2.14, 34.77], [-8.65, 5.05, 34.68], [-6.92, 1.66, 34.4], [-1.9, 1.07, 34.44], [-4.0, 2.77, 34.18], [-5.12, 1.08, 33.36], [-10.09, 3.88, 33.62], [-6.15, 5.18, 32.59], [-8.35, 0.87, 32.4], [-3.27, 0.43, 32.46], [-1.52, 2.74, 32.37], [-0.4, 5.67, 32.46], [-8.47, 3.21, 32.24], [-3.61, 3.92, 32.14], [-5.47, 2.48, 31.74], [-6.78, 3.9, 30.91], [-1.75, 0.92, 31.07], [-8.28, 5.37, 30.37], [-0.06, 3.9, 30.61], [-2.18, 4.87, 30.16], [0.01, 1.61, 30.17]], "largest_force_eV_per_A": 0.029}, "notes_on_the_results": {"warnings": ["LaInO₃'s bare levels, and so the dipole, are those of its partly filled plane, and may be far from a real surface's. So may the line-up, where the crystals hardly bond."]}, "run_times": ["structure search with the learned potential PET-MAD and D3 (200 atoms): 505 s on 16 vCPUs (AMD EPYC).", "r²SCAN+rVV10 potentials and edges of a bulk crystal in our DFT code, 2 runs (5 to 20 atoms): 4 to 13 s each on 16 vCPUs (AMD EPYC).", "HSE06 band edges of a bulk crystal in our DFT code (5 atoms): 6 s on 16 vCPUs (AMD EPYC).", "HSE06 band edges of a bulk crystal in our DFT code (20 atoms): 16 s on 60 vCPUs (AMD EPYC).", "r²SCAN+rVV10 relaxation of a slab in our DFT code, 5 runs (80 to 200 atoms): 93 to 1,190 s each on 16 vCPUs (AMD EPYC).", "r²SCAN+rVV10 single point of a slab in our DFT code, 5 runs (80 to 200 atoms): 37 to 225 s each on 16 vCPUs (AMD EPYC, Intel Xeon)."]}